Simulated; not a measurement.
{"series": "Selective deposition: Ta(NtBu)(NMe₂)₃ [(tert-butylimido)tris(dimethylamido)tantalum] on a layer of each inhibitor on bare W(110)", "what_changes": "the inhibitor", "about": "These values are gathered from the members' own records, and the series may have further members that aren't given here. A pair of members is compared in the methods that have both. The methods disagree on it if two put it in opposite orders, each by more than any stated margin, and it's otherwise too close to tell if one is within that margin. Signs are counted likewise. A percentage is null where the mean size is within the margin. Agreement between methods doesn't show that they're right.", "quantities": [{"quantity": "the whole precursor's adsorption energy on the full layer, in eV", "methods_and_checks": ["Plane-wave PAW DFT on slabs in the DFT code. Learned potentials proposed the structures, r²SCAN+rVV10 converged them, and any other method is a single point on those. Energies have no zero-point terms. Each member has the fastest of its searched reactions, by transition-state theory at 250 °C and 10 Pa, so the sort can change along the series. A product can fall back until its by-product leaves, or until a further step uses it up, which is assumed to take a second. An H atom that splits off an arriving molecule on a metal is assumed not to return. The layer is one packing in a small periodic cell, on an ideal slab, and a missing molecule repeats in every cell. A real layer has a range of gaps, and boundaries and dirt, and can spread aside to make room. A co-reactant can also change it, as by hydrolysing a silane's remaining ligands. So these numbers don't say whether a real film grows. No barrier in a layer has been checked against a measurement. Forty cases on layers were searched again, from another seed and with twice the effort. In r²SCAN+rVV10, 76 bound states moved by 0.06 eV on average (5% of the binding), and three were lower by 0.2 to 0.9 eV. 126 reactions' tops moved by 0.15 eV (13% of their mean distance from the gas's level): 12 were lower by 0.2 to 1.3 eV, and 14 higher by 0.2 to 1.0. So the fastest rate at 250 °C moved over a hundredfold on 17 of 75 faces. Both searches share their potentials and their rules for sites, and can miss the same path. These are calculated steps on ideal slabs, and no forecast of whether or where a film grows, even where the methods agree. A rule that we built on such steps called 22 of 50 published cases of selective deposition rightly (44%), where always saying “no selectivity” gets 25."], "members": [{"member": "aniline", "r²SCAN+rVV10": -1.02, "rev-vdW-DF2": -0.84, "optB88-vdW": -1.18}]}, {"quantity": "the energy of the fastest reaction's top on the full layer, from the reactants, in eV", "methods_and_checks": ["Plane-wave PAW DFT on slabs in the DFT code. Learned potentials proposed the structures, r²SCAN+rVV10 converged them, and any other method is a single point on those. Energies have no zero-point terms. Each member has the fastest of its searched reactions, by transition-state theory at 250 °C and 10 Pa, so the sort can change along the series. A product can fall back until its by-product leaves, or until a further step uses it up, which is assumed to take a second. An H atom that splits off an arriving molecule on a metal is assumed not to return. The layer is one packing in a small periodic cell, on an ideal slab, and a missing molecule repeats in every cell. A real layer has a range of gaps, and boundaries and dirt, and can spread aside to make room. A co-reactant can also change it, as by hydrolysing a silane's remaining ligands. So these numbers don't say whether a real film grows. No barrier in a layer has been checked against a measurement. Forty cases on layers were searched again, from another seed and with twice the effort. In r²SCAN+rVV10, 76 bound states moved by 0.06 eV on average (5% of the binding), and three were lower by 0.2 to 0.9 eV. 126 reactions' tops moved by 0.15 eV (13% of their mean distance from the gas's level): 12 were lower by 0.2 to 1.3 eV, and 14 higher by 0.2 to 1.0. So the fastest rate at 250 °C moved over a hundredfold on 17 of 75 faces. Both searches share their potentials and their rules for sites, and can miss the same path. These are calculated steps on ideal slabs, and no forecast of whether or where a film grows, even where the methods agree. A rule that we built on such steps called 22 of 50 published cases of selective deposition rightly (44%), where always saying “no selectivity” gets 25."], "members": [{"member": "aniline", "note": "Ta(NtBu)(NMe₂)₃ → C₁₀H₂₆N₄Ta* + H*, by C–H scission. Its product has a TaC₁₀H₂₆N₄ with no bond to the face or the layer. Whether that would stay wasn't calculated. Somewhere on its path inhibitors have moved across the face, with no barrier calculated for that.", "r²SCAN+rVV10": 0.24, "rev-vdW-DF2": 0.4, "optB88-vdW": 0.12}]}, {"quantity": "the whole precursor's adsorption energy on the layer with one molecule missing, in eV", "methods_and_checks": ["Plane-wave PAW DFT on slabs in the DFT code. Learned potentials proposed the structures, r²SCAN+rVV10 converged them, and any other method is a single point on those. Energies have no zero-point terms. Each member has the fastest of its searched reactions, by transition-state theory at 250 °C and 10 Pa, so the sort can change along the series. A product can fall back until its by-product leaves, or until a further step uses it up, which is assumed to take a second. An H atom that splits off an arriving molecule on a metal is assumed not to return. The layer is one packing in a small periodic cell, on an ideal slab, and a missing molecule repeats in every cell. A real layer has a range of gaps, and boundaries and dirt, and can spread aside to make room. A co-reactant can also change it, as by hydrolysing a silane's remaining ligands. So these numbers don't say whether a real film grows. No barrier in a layer has been checked against a measurement. Forty cases on layers were searched again, from another seed and with twice the effort. In r²SCAN+rVV10, 76 bound states moved by 0.06 eV on average (5% of the binding), and three were lower by 0.2 to 0.9 eV. 126 reactions' tops moved by 0.15 eV (13% of their mean distance from the gas's level): 12 were lower by 0.2 to 1.3 eV, and 14 higher by 0.2 to 1.0. So the fastest rate at 250 °C moved over a hundredfold on 17 of 75 faces. Both searches share their potentials and their rules for sites, and can miss the same path. These are calculated steps on ideal slabs, and no forecast of whether or where a film grows, even where the methods agree. A rule that we built on such steps called 22 of 50 published cases of selective deposition rightly (44%), where always saying “no selectivity” gets 25."], "members": [{"member": "aniline", "r²SCAN+rVV10": -1.2, "rev-vdW-DF2": -1.01, "optB88-vdW": -1.31}]}, {"quantity": "the energy of the fastest reaction's top on the layer with one molecule missing, from the reactants, in eV", "methods_and_checks": ["Plane-wave PAW DFT on slabs in the DFT code. Learned potentials proposed the structures, r²SCAN+rVV10 converged them, and any other method is a single point on those. Energies have no zero-point terms. Each member has the fastest of its searched reactions, by transition-state theory at 250 °C and 10 Pa, so the sort can change along the series. A product can fall back until its by-product leaves, or until a further step uses it up, which is assumed to take a second. An H atom that splits off an arriving molecule on a metal is assumed not to return. The layer is one packing in a small periodic cell, on an ideal slab, and a missing molecule repeats in every cell. A real layer has a range of gaps, and boundaries and dirt, and can spread aside to make room. A co-reactant can also change it, as by hydrolysing a silane's remaining ligands. So these numbers don't say whether a real film grows. No barrier in a layer has been checked against a measurement. Forty cases on layers were searched again, from another seed and with twice the effort. In r²SCAN+rVV10, 76 bound states moved by 0.06 eV on average (5% of the binding), and three were lower by 0.2 to 0.9 eV. 126 reactions' tops moved by 0.15 eV (13% of their mean distance from the gas's level): 12 were lower by 0.2 to 1.3 eV, and 14 higher by 0.2 to 1.0. So the fastest rate at 250 °C moved over a hundredfold on 17 of 75 faces. Both searches share their potentials and their rules for sites, and can miss the same path. These are calculated steps on ideal slabs, and no forecast of whether or where a film grows, even where the methods agree. A rule that we built on such steps called 22 of 50 published cases of selective deposition rightly (44%), where always saying “no selectivity” gets 25."], "members": [{"member": "aniline", "note": "Ta(NtBu)(NMe₂)₃ → C₁₀H₂₆N₄Ta* + H*, by C–H scission.", "r²SCAN+rVV10": -0.49, "rev-vdW-DF2": -0.28, "optB88-vdW": -0.49}]}]}